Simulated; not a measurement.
{"formula": "Zr2RhPd", "space_group": "Pmc2_1", "property": "plasma frequency and Fermi velocity", "method": {"name": "r²SCAN", "program": "The DFT code and BoltzTraP2 26.3.1", "known_error": "In our tests on 28 metals, its plasma frequencies missed the measured ones by 13% in the median and were mostly too high, most of all in the magnets Fe and FeSn, at 1.7 and 2.6 times the measured."}, "notes": ["BoltzTraP2 interpolated the bands from 1584 irreducible k-points. The sums over the Fermi surface are at 300 K, without spin–orbit coupling. The plasma frequency is Drude's, unscreened. All electrons are taken to have one mean free path λ, which isn't calculated. Correlations that make electrons heavier are left out."], "structure": {"cell": {"a": 4.413, "b": 5.414, "c": 6.206}, "sites": [["Zr", "2a", 0, 0.1174, 0], ["Zr", "2b", 0.5, 0.4047, 0.3503], ["Rh", "2a", 0, 0.4116, 0.6254], ["Pd", "2b", 0.5, 0.0859, 0.7164]], "relaxed_in": "r²SCAN", "starting_structure": "a guess, made by putting other elements into another crystal's structure, and relaxing or resizing it with learned potentials"}, "values": {"plasma_frequency_eV": 3.0, "rms_fermi_velocity_1e5_m_per_s": 2.91, "resistivity_times_mean_free_path_1e-16_ohm_m2": 17.4, "lowest_plasma_frequency_eV": 2.76, "highest_plasma_frequency_eV": 3.13, "resistivity_times_mean_free_path_along_best_axis_1e-16_ohm_m2": 15.8, "resistivity_times_mean_free_path_along_worst_axis_1e-16_ohm_m2": 21.0}, "ground_state": {"method": "r²SCAN", "program": "dft", "energy_above_hull_meV_per_atom": 0, "magnetic_order": "none"}, "notes_on_the_results": {"notes": ["The plasma frequency is 3.13 eV along b, 3.09 along c and 2.76 along a, with a root mean square of 3.00. On their own k-mesh, these sums have 0.75 states per eV and atom at the Fermi level.", "The resistivity times λ is 15.8 × 10⁻¹⁶ Ω m² along c, 16.3 along b and 21.0 along a, with a harmonic mean of 17.4."]}, "run_times": {"this_property": ["r²SCAN single point with band energies (8 atoms, 300 k-points, bands at 100 k-points): 36 s on 4 vCPUs (AMD EPYC).", "r²SCAN single point with band energies, 7 runs (8 atoms, 300 k-points): from 15 s (bands at 240 k-points) to 28 s (bands at 792 k-points) on 16 vCPUs (AMD EPYC), summing to 2.6 min.", "BoltzTraP2, band interpolation and Boltzmann transport, 4 runs (8 atoms, 6 bands): from 4 s (100 irreducible k-points) to 13 s (1,584 irreducible k-points) on 4 vCPUs (AMD EPYC), summing to 26 s.", "Together these used 46 vCPU-minutes."]}}